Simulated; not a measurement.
{"material": "P6₃/mmc Al₅C₃N(0001) on P-3m1 La₂O₃(0001)", "family": "junctions of semiconductors and insulators", "design": {"substrate": "La2O3", "film": "Al5C3N", "fit": 1}, "method": "One abrupt interface between two stoichiometric slabs in vacuum, at 0 K, with the film strained to the substrate. Indices are on the axes of each space group's standard setting. Each crystal was relaxed beforehand in r²SCAN+rVV10 in VASP. The learned potential PET-MAD ranked its faces and endings, and with D3 chose the arrangement, and but for magnetic metals and some other magnets set the film's thinning and inner displacements and each slab's far face, which DFT holds as they are. r²SCAN+rVV10 in our DFT code (PAW, 480 eV, dipole correction) relaxed up to 6 Å on each side of the interface, and the same atoms of each slab alone, for up to three pairs of endings. The values are those of the pair with the highest work of separation less the cost of its two cuts, which is the potential's less what the bare slabs gain in DFT. Band edges are those of the unstrained bulk crystals in HSE06, plus any spin–orbit shift from r²SCAN in VASP, lined up by the atoms' potentials in each slab's middle, and followed to the interface along any field there.", "check_against_measurements": {"summary": "The valence offsets were compared with published measurements on 103 pairs, whatever face was measured, and the conduction offsets on 40, many of them derived from measured gaps. They were 0.91 and 0.93 eV off (root mean square). Half of the valence offsets were within 0.38 eV, but 19 missed by over 1 eV, and the worst by 3.9 eV. Sorted afterwards, those with a face that is said to be made neutral by a partly filled plane, or with a warning of a field, did no better than predicting no change, and those with a gap of over 6 eV were about 1.2 eV off. The work and the dipole are unchecked. About a fifth of the library was added after this comparison: most of its magnets, ordered alloys and semimetals, every crystal of over 24 atoms, and those with Pr, Nd or a noble gas.", "properties": {"valence offset": {"bar": "missed, with a mean error in a change of 0.92 eV, against a bar of 0.35 and 1.76 for predicting no change", "least_change_taken_as_resolved": "0.95 eV"}, "conduction offset": {"bar": "missed, with a mean error in a change of 0.70 eV, against a bar of 0.35 and 1.42 for predicting no change", "least_change_taken_as_resolved": "0.95 eV"}}}, "warnings": ["Nothing tests how far the two crystals would react in time, or whether this interface could be grown. Other faces, endings or oxygen contents can give very different values."], "substrate": {"formula": "La2O3", "space_group": "P-3m1", "lattice_lengths_A": [3.924, 3.924, 6.077], "face": "(0001)", "cells_in_the_ending": 1, "outer_planes_before_relaxing": "O, La at 0.7 Å, O at 2.1 Å", "on_the_relaxed_bare_face": "each element's outermost atom lies at a depth of 0.0 Å for O and 0.6 Å for La", "hse06_gap_eV": 5.27, "r2scan_rvv10_gap_without_spin_orbit_coupling_eV": 4.18, "spin_orbit_coupling_included": true, "bare_ionisation_energy_eV": 6.37, "bare_electron_affinity_eV": 1.09}, "film": {"formula": "Al5C3N", "space_group": "P6_3/mmc", "lattice_lengths_A": [3.322, 3.322, 20.757], "face": "(0001)", "cells_in_the_ending": 1, "outer_planes_before_relaxing": "AlC, Al at 2.2 Å", "on_the_relaxed_bare_face": "each element's outermost atom lies at a depth of 0.0 Å for Al, 0.2 Å for C and 8.3 Å for N", "note": "The lattice lengths are the unstrained crystal's, and the bare levels the strained film's.", "hse06_gap_eV": 2.3, "r2scan_rvv10_gap_without_spin_orbit_coupling_eV": 1.8, "spin_orbit_coupling_included": false, "bare_ionisation_energy_eV": 5.14, "bare_electron_affinity_eV": 2.84}, "fit": "4 cells of Al₅C₃N(0001) on 3 of La₂O₃(0001), with [2-1-10] along [1-100], in 40.0 Å² and 117 atoms; the film is strained by +2.3% and +2.3% in the plane and −0.8% along its normal", "values": {"valence_offset_eV": 1.82, "conduction_offset_eV": -1.16, "work_of_separation_J_per_m2": 0.94, "shortest_distance_across_A": 1.89, "interface_dipole_eV": 0.59, "alignment": "straddling (type I), with the lower conduction edge in Al₅C₃N and the higher valence edge in Al₅C₃N"}, "standard_errors": {}, "definitions": {"valence_offset_eV": "The film's valence edge less the substrate's.", "conduction_offset_eV": "The film's conduction edge less the substrate's.", "work_of_separation_J_per_m2": "The energy to part the interface into two relaxed slabs, with the film still strained.", "shortest_distance_across_A": "The shortest distance between an atom of the substrate and one of the film.", "interface_dipole_eV": "How far joining raises the film's levels against the substrate's, from where a common vacuum level puts them."}, "search": ["the learned potential PET-MAD, with D3's dispersion, relaxed 32 placings of 2 pairs of endings, and has a work of separation of 1.11 J/m² for this one", "La₂O₃ ends, before relaxing and in one cell of its face, in O, La at 0.7 Å, O at 2.1 Å", "Al₅C₃N ends, before relaxing and in one cell of its face, in AlC, Al at 2.2 Å"], "other_endings": ["in the same DFT with Al₅C₃N ending in AlN, AlC at 2.1 Å, which ranks 0.13 J/m² behind: valence offset +2.22 eV, conduction offset −0.75 eV, dipole +1.37 eV and work of separation 0.82 J/m², with a bare ionisation energy of 5.51 eV for Al₅C₃N and Al–O nearest across (its joined cell's furthest atom, of O, moved 0.96 Å)"], "bonding": "shortest distance across 1.89 Å (Al–O, the film's atom first); contacts within 1.17 times their covalent radii and 0.7 Å of both atoms' shortest: Al–O 5.0 per nm² at 1.89–1.90 Å, Al–La 7.5 per nm² at 3.09–3.80 Å, C–La 5.0 per nm² at 3.11–3.19 Å", "structure": {"cell_A": [[0.0, 6.797, 0.0], [-5.886, -3.398, 0.0], [0.0, 0.0, 50.4]], "symbols": "O La O La O O La O La O O La O La O O La O La O O La O La O O La O La O O La O La O O La O La O O La O La O Al N Al C Al C Al C Al Al N Al C Al C Al C Al Al N Al C Al C Al C Al Al N Al C Al C Al C Al Al N Al C Al C Al C Al Al N Al C Al C Al C Al Al N Al C Al C Al C Al Al N Al C Al C Al C Al", "substrate_atoms": 45, "positions_from_the_learned_potential_A": [[-3.93, 2.26, 6.52], [-1.96, 1.13, 7.15], [-3.92, 0.01, 8.68], [-3.93, 2.26, 10.18], [-1.96, 1.13, 10.85], [-3.92, 2.27, 12.62], [-1.96, 1.13, 13.27], [-3.92, 0.0, 14.77], [-3.92, 2.27, 16.26], [-1.96, 1.13, 16.91], [-3.93, 2.25, 18.68], [-1.98, 1.08, 19.36], [-3.63, -0.26, 20.9], [-3.93, 2.12, 22.67], [-1.79, 0.74, 23.22], [-0.0, 2.26, 6.52], [-3.93, 4.53, 7.15], [-5.88, -3.39, 8.68], [-0.0, 2.26, 10.18], [-3.92, 4.53, 10.85], [-0.0, 2.27, 12.62], [-3.92, -2.27, 13.27], [0.0, 0.0, 14.77], [-0.0, 2.27, 16.26], [-3.92, -2.27, 16.91], [-0.03, 2.36, 18.74], [-3.98, -2.27, 19.35], [-0.01, 0.33, 20.73], [-0.13, 2.14, 22.23], [-4.17, -2.21, 23.21], [-1.96, 5.66, 6.52], [-0.0, 4.53, 7.15], [-1.96, 3.4, 8.68], [-1.96, 5.66, 10.18], [-5.88, 1.13, 10.85], [-1.96, 5.66, 12.62], [-0.0, 4.53, 13.27], [-1.96, 3.4, 14.77], [-1.96, 5.66, 16.26], [-0.0, 4.53, 16.91], [-1.92, 5.59, 18.72], [-5.83, 1.2, 19.39], [-2.4, 3.03, 21.21], [-2.12, 5.45, 22.36], [-5.88, 1.11, 21.98], [-2.55, 1.87, 43.74], [-4.51, 1.87, 43.88], [-4.51, 1.87, 41.87], [-2.55, 1.87, 41.57], [-2.55, 1.88, 39.66], [-4.51, 1.87, 38.67], [-3.53, 3.57, 37.69], [-3.53, 3.57, 35.77], [-4.51, 1.87, 35.49], [-3.53, 3.58, 33.53], [-4.51, 1.88, 33.53], [-4.51, 1.88, 31.56], [-3.53, 3.57, 31.28], [-3.53, 3.59, 29.35], [-4.53, 1.84, 28.32], [-2.52, 1.88, 27.45], [-2.64, 1.98, 25.55], [-4.6, 1.85, 25.65], [-2.55, 5.27, 43.74], [-4.51, -1.53, 43.88], [-4.51, -1.53, 41.87], [-2.55, 5.27, 41.57], [-2.55, 5.27, 39.66], [-4.51, -1.52, 38.67], [-3.53, 0.18, 37.69], [-3.53, 0.17, 35.77], [-4.51, -1.52, 35.49], [-3.53, 0.18, 33.53], [-4.51, -1.52, 33.53], [-4.51, -1.52, 31.56], [-3.53, 0.18, 31.28], [-3.53, 0.17, 29.37], [-4.49, -1.54, 28.41], [-2.52, -1.44, 27.35], [-2.45, 5.34, 25.41], [-4.38, -1.72, 25.01], [-5.49, 0.17, 43.74], [-1.57, 3.57, 43.88], [-1.56, 3.57, 41.87], [-5.49, 0.17, 41.57], [-5.49, 0.18, 39.66], [-1.57, 3.57, 38.67], [-0.59, 5.27, 37.69], [-0.58, 5.27, 35.77], [-1.57, 3.57, 35.49], [-0.59, 5.27, 33.53], [-1.57, 3.58, 33.53], [-1.56, 3.57, 31.56], [-0.58, 5.27, 31.28], [-0.57, 5.23, 29.35], [-1.55, 3.57, 28.36], [-5.46, 0.01, 27.38], [-5.44, 0.06, 25.39], [-1.54, 3.6, 25.41], [-5.49, 3.57, 43.74], [-1.57, 0.17, 43.88], [-1.56, 0.17, 41.87], [-5.49, 3.57, 41.57], [-5.49, 3.57, 39.66], [-1.57, 0.18, 38.67], [-0.59, 1.87, 37.69], [-0.58, 1.87, 35.77], [-1.57, 0.18, 35.49], [-0.59, 1.88, 33.53], [-1.57, 0.18, 33.53], [-1.56, 0.18, 31.56], [-0.58, 1.88, 31.28], [-0.6, 1.88, 29.39], [-1.58, 0.19, 28.42], [-5.56, -3.16, 27.42], [-5.54, 3.56, 25.52], [-1.59, 0.35, 25.04]], "relaxed_positions_A": [[-3.93, 2.26, 6.52], [-1.96, 1.13, 7.15], [-3.92, 0.01, 8.68], [-3.93, 2.26, 10.18], [-1.96, 1.13, 10.85], [-3.92, 2.27, 12.62], [-1.96, 1.13, 13.27], [-3.92, 0.0, 14.77], [-3.92, 2.27, 16.26], [-1.96, 1.13, 16.91], [-3.94, 2.24, 18.68], [-1.98, 1.07, 19.36], [-3.67, -0.22, 20.87], [-3.9, 2.16, 22.63], [-1.81, 0.79, 23.22], [-0.0, 2.26, 6.52], [-3.93, 4.53, 7.15], [-5.88, -3.39, 8.68], [-0.0, 2.26, 10.18], [-3.92, 4.53, 10.85], [0.0, 2.27, 12.62], [-3.92, -2.27, 13.27], [0.0, 0.0, 14.77], [0.0, 2.27, 16.26], [-3.92, -2.27, 16.91], [-0.03, 2.35, 18.75], [-3.97, -2.28, 19.35], [-0.01, 0.26, 20.73], [-0.1, 2.17, 22.21], [-4.14, -2.18, 23.2], [-1.96, 5.66, 6.52], [-0.0, 4.53, 7.15], [-1.96, 3.4, 8.68], [-1.96, 5.66, 10.18], [-5.88, 1.13, 10.85], [-1.96, 5.66, 12.62], [0.0, 4.53, 13.27], [-1.96, 3.4, 14.77], [-1.96, 5.66, 16.26], [0.0, 4.53, 16.91], [-1.92, 5.59, 18.73], [-5.83, 1.19, 19.42], [-2.36, 3.08, 21.16], [-2.09, 5.49, 22.35], [-5.87, 1.11, 22.05], [-2.55, 1.87, 43.77], [-4.51, 1.87, 43.91], [-4.51, 1.87, 41.91], [-2.55, 1.87, 41.6], [-2.55, 1.87, 39.69], [-4.51, 1.87, 38.71], [-3.53, 3.57, 37.72], [-3.53, 3.57, 35.8], [-4.51, 1.87, 35.52], [-3.53, 3.57, 33.56], [-4.51, 1.87, 33.56], [-4.51, 1.87, 31.59], [-3.53, 3.57, 31.31], [-3.53, 3.6, 29.38], [-4.53, 1.85, 28.38], [-2.55, 1.89, 27.47], [-2.65, 1.99, 25.56], [-4.61, 1.86, 25.62], [-2.55, 5.27, 43.77], [-4.51, -1.53, 43.91], [-4.51, -1.53, 41.91], [-2.55, 5.27, 41.6], [-2.55, 5.27, 39.69], [-4.51, -1.53, 38.71], [-3.53, 0.17, 37.72], [-3.53, 0.17, 35.8], [-4.51, -1.53, 35.52], [-3.53, 0.17, 33.56], [-4.51, -1.52, 33.56], [-4.51, -1.52, 31.59], [-3.53, 0.17, 31.31], [-3.54, 0.18, 29.41], [-4.5, -1.53, 28.43], [-2.52, -1.42, 27.36], [-2.45, 5.35, 25.43], [-4.38, -1.7, 25.02], [-5.5, 0.17, 43.77], [-1.57, 3.57, 43.91], [-1.57, 3.57, 41.91], [-5.49, 0.17, 41.6], [-5.49, 0.17, 39.69], [-1.57, 3.57, 38.71], [-0.59, 5.27, 37.72], [-0.59, 5.27, 35.8], [-1.57, 3.57, 35.52], [-0.59, 5.27, 33.56], [-1.57, 3.57, 33.56], [-1.57, 3.57, 31.59], [-0.59, 5.27, 31.31], [-0.57, 5.24, 29.39], [-1.55, 3.57, 28.4], [-5.47, 0.03, 27.4], [-5.45, 0.06, 25.43], [-1.54, 3.61, 25.42], [-5.5, 3.57, 43.77], [-1.57, 0.17, 43.91], [-1.57, 0.17, 41.91], [-5.49, 3.57, 41.6], [-5.49, 3.57, 39.69], [-1.57, 0.17, 38.71], [-0.59, 1.87, 37.72], [-0.59, 1.87, 35.8], [-1.57, 0.17, 35.52], [-0.59, 1.87, 33.56], [-1.57, 0.18, 33.56], [-1.57, 0.17, 31.59], [-0.59, 1.87, 31.31], [-0.61, 1.88, 29.42], [-1.58, 0.2, 28.44], [-5.56, -3.16, 27.43], [-5.54, 3.56, 25.53], [-1.6, 0.37, 25.05]], "largest_force_eV_per_A": 0.016}, "notes_on_the_results": {"warnings": ["In the slab of Al₅C₃N, the elements' potentials have shifted from the bulk's by amounts that differ by 0.29 eV, and their mean places its edges."]}, "run_times": ["structure search with the learned potential PET-MAD and D3 (117 atoms): 282 s on 16 vCPUs (AMD EPYC).", "r²SCAN+rVV10 potentials and edges of a bulk crystal in our DFT code, 2 runs (5 to 18 atoms): 6 to 10 s each on 16 vCPUs (AMD EPYC).", "HSE06 band edges of a bulk crystal in our DFT code, 2 runs (5 to 18 atoms): 7 to 8 s each on 16 vCPUs (AMD EPYC).", "r²SCAN+rVV10 relaxation of a slab in our DFT code, 5 runs (45 to 117 atoms): 49 to 393 s each on 16 vCPUs (AMD EPYC, Intel Xeon).", "r²SCAN+rVV10 single point of a slab in our DFT code, 5 runs (45 to 117 atoms): 18 to 86 s each on 16 vCPUs (AMD EPYC, Intel Xeon)."]}